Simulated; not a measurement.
{"reaction": "Pt(CH3O)2(CH3)Cp + CH3OH → Pt(CH3O)3Cp + CH4", "what": "Protolysis in the gas: the CH3O of CH3OH takes the place of CH3 on Pt, and that leaves with its H.", "abbreviations": {"Cp": "cyclopentadienyl, C5H5"}, "about": "One reaction of two uncharged molecules in the gas. The first is a precursor for atomic layer or chemical vapour deposition, a fragment of one or the product of its earlier exchanges, and the other a co-reactant, etchant, by-product or radical that it may meet. Such reactions run where doses overlap, and are only analogues of those on a surface. The reaction was listed by rule, so the same pair may react faster in another way, and its molecules may never have been made. Each is taken as a monomer, though some, such as BH3 and many of Al's, dimerise. Formulas show which atoms are joined, and no multiple bonds.", "method": {"program": "PySCF 2.15.1, in Gaussian basis sets with density fitting. Elements beyond Kr have scalar-relativistic core potentials, and lighter ones no relativity.", "search": "The learned potential OrbMol-v2 searched each molecule's shapes, conformers and spins. It sought the path from random guesses with the bonds half made, and by drawing the free molecules together, and followed each saddle down on both sides. Isomers of one complex are taken to interconvert freely.", "structures": "The lowest few forms of each molecule and the lowest path's saddles were relaxed in ωB97X-D3(BJ), in def2-TZVP with def2-SVP on C and H. So were that path's intermediates, and the reactants' complex and the deepest one where the potential binds them by over 34 kJ/mol, in one whole spin. That functional also gave the harmonic vibrations (by finite differences), the dipoles, the Mayer bond orders and the Hirshfeld charges, whose free atoms are spherical, spin-restricted Hartree–Fock ones.", "energies": "Single points on those structures in def2-TZVPD, with no counterpoise correction. ωB97M-V is the main method, and each molecule has the spin that is lowest in it. Open shells are unrestricted, and so is a singlet saddle, pair's complex or molecule with a partly filled d shell, where ωB97X-D3(BJ) finds that lower. Those states were tested for stability only in that functional, from which the others start. The d⁰ molecules of Cr, Ru and Os were tested too, unless a doubt says otherwise, but are taken as open shells only where all four functionals prefer that by 8 kJ/mol or more, since exact exchange favours it. Other singlet molecules are restricted and untested. r²SCAN has no exact exchange, and usually puts barriers too low. Spin–orbit coupling is left out, but for the levels of free O, OH and halogen atoms, which are from separate first-order PBE0 runs in our DFT code.", "thermal_terms": "Ideal gases at 1 bar, of rigid rotors with unscaled harmonic vibrations, each in one conformer. The entropy of modes under about 100 cm⁻¹ is damped by Grimme's formula. All the methods share these terms.", "rates": "Transition-state theory from the free reactants over each saddle, with Eckart's tunnelling. That is in series with their meeting, as hard spheres 5 Å across, and with the products' parting, by detailed balance with such a meeting (or for a single product, with its falling apart at kT/h). They're forward rates, in the limit of high pressure, with any complex in a steady state. An error of 10 kJ/mol changes one eightfold at 300 °C. The shared entropies' error can be tenfold too, and isn't in the spread."}, "known_errors": ["Against measurements on small molecules, ωB97M-V missed three of our five marks. Its reaction enthalpies are off by 7 kJ/mol on average (8%) in 27 cases with no transition metal, which passed, and by 20 (24%) in 14 with one, which missed. Its 16 rates of abstraction are off threefold on average, which passed. Its 12 other rates are off twentyfold, and their changes between like cases by 106%, which missed. The worst are its only two of transition metals: Ti(NMe2)4 with NH3 is ten million times too slow, for no known reason, and Fe(CO)4 with H2, which changes spin, 20,000 times too fast. Its 20 activation energies are off by 7 kJ/mol (42%), which missed. In that order CCSD(T), which lacks that Ti case, is off by 6%, 16%, elevenfold, eightfold and 21%. Four more cases have no calculated rate. Nearly all the rates are of silanes and germanes, and none is of Mo, W, Ru, Rh or Ir, nor of an exchange between centres, a silylation, an addition to an oxo or a transfer of O.", "In 47 random cases with a rate, most of them small, a separate search from other random starts gave one over ten times higher in 1 (2%), by 300,000 times, and over ten times lower in 2.", "DFT refines only the potential's lowest saddle for a stage, unless that fails. "], "molecules": {"Pt(CH3O)2(CH3)Cp": {"spin": "singlet", "reacting_bonds": ["Pt–C 2.04 Å, order 0.91"], "charges_e": ["Pt +0.60"], "dipole_D": 4.81, "symmetry_number": 1}, "CH3OH": {"spin": "singlet", "reacting_bonds": ["H–O 0.96 Å, order 0.98"], "dipole_D": 1.78, "symmetry_number": 1}, "Pt(CH3O)3Cp": {"spin": "singlet", "other_spins_over_it_kJ_mol": {"triplet": {"ωB97M-V": 32.1, "PBE0-D3(BJ)": 15.9, "r²SCAN-D4": -1.8}}, "reacting_bonds": ["Pt–O 1.98 Å, order 0.75"], "charges_e": ["Pt +0.67"], "dipole_D": 5.22, "symmetry_number": 1}, "CH4": {"spin": "singlet", "reacting_bonds": ["H–C 1.10 Å, order 1.00"], "dipole_D": 0.0, "symmetry_number": 12}}, "reaction_enthalpy_at_298_K_kJ_mol": {"ωB97M-V": 39.5, "PW6B95-D3(BJ)": 31.1, "PBE0-D3(BJ)": 37.3, "r²SCAN-D4": 19.3, "range": "20.2 kJ/mol, 64% of their mean size", "signs": "agree"}, "of_which_zero_point_kJ_mol": -4.6, "reaction_entropy_at_298_K_J_mol_K": -21.2, "ωB97M-V_reaction_free_energy_at_1_bar_kJ_mol": {"100 °C": 47.7, "200 °C": 50.1, "300 °C": 52.6, "400 °C": 55.2}, "paths": [{"whole_spin": "singlet", "tries": 200, "path": "The lowest found. A lower one may exist.", "stages": [{"saddle_between": "the reactants' complex and the products' complex, by descents on the potential, whose saddle is like this one", "imaginary_mode_cm-1": "1288i", "enthalpy_over_the_free_reactants_at_298_K_kJ_mol": {"ωB97M-V": 180.6, "PBE0-D3(BJ)": 162.8, "r²SCAN-D4": 137.1, "range": "43.5 kJ/mol, 27% of their mean size", "signs": "agree"}, "of_which_zero_point_kJ_mol": -8.7, "entropy_at_298_K_J_mol_K": -175.8, "parting": ["Pt–C 2.30 Å, order 0.49", "H–O 1.33 Å, order 0.33"], "forming": ["Pt–O 2.09 Å, order 0.51", "H–C 1.33 Å, order 0.53"], "charge_on_the_first_reactants_atoms_e": 0.11, "structure_Å": "Pt 0.00 0.00 0.00; C 0.89 0.41 -2.08; H 1.84 0.15 -2.59; H 0.11 -0.14 -2.62; H 0.76 1.50 -2.16; C -0.17 2.46 1.39; H 0.24 2.02 2.33; H -1.27 2.33 1.39; H 0.06 3.54 1.38; O 0.43 1.91 0.24; C -2.12 1.41 -1.37; H -1.92 0.97 -2.37; H -1.51 2.33 -1.27; H -3.18 1.69 -1.33; O -1.89 0.50 -0.32; C 0.30 -1.27 2.56; H 0.66 -0.73 3.44; C 0.91 -2.33 1.96; H 1.86 -2.79 2.24; C 0.15 -2.68 0.77; H 0.41 -3.45 0.05; C -0.99 -1.87 0.71; H -1.85 -1.99 0.05; C -0.86 -0.85 1.75; H -1.69 -0.27 2.12; C 2.87 0.27 0.85; H 2.60 0.24 1.92; H 3.90 -0.09 0.73; H 2.81 1.32 0.52; O 2.00 -0.56 0.10; H 1.60 -0.05 -1.05"}], "lowest_complexes_found": [{"what": "the reactants' complex", "enthalpy_over_the_free_reactants_at_298_K_kJ_mol": {"ωB97M-V": -48.8, "PW6B95-D3(BJ)": -43.9, "PBE0-D3(BJ)": -48.7, "r²SCAN-D4": -47.5, "range": "4.9 kJ/mol, 10% of their mean size", "signs": "agree"}, "entropy_at_298_K_J_mol_K": -151.0, "parting": ["Pt–C 2.04 Å, order 0.91", "H–O 0.99 Å, order 0.90"], "forming": ["Pt–O 3.57 Å, order 0.04", "H–C 3.22 Å, order 0.00"], "charge_on_the_first_reactants_atoms_e": 0.1}]}], "rates": {"°C": [100, 200, 300, 400], "log10_rate_constant_cm3_per_molecule_and_s": {"ωB97M-V": [-40.3, -35.1, -31.6, -29.0], "PBE0-D3(BJ)": [-37.9, -33.1, -29.9, -27.7], "r²SCAN-D4": [-34.3, -30.3, -27.6, -25.7], "range": [6.0, 4.8, 4.0, 3.3]}, "ωB97M-V_log10_chance_per_collision": [-31.0, -25.7, -22.3, -19.8], "ωB97M-V_limited_at_300_°C_by": "a saddle", "ωB97M-V_tunnelling_factor_at_the_highest_saddle": [3.7, 2.1, 1.6, 1.4]}, "doubts": ["Some of these results are doubtful; see the notes after them."], "notes_on_the_results": {"doubts": ["In ωB97X-D3(BJ) Pt(CH3O)3Cp has a singlet form at least 68 kJ/mol lower, in which a new O–C bond has formed, so it may not last.", "The singlet saddle didn't converge in PW6B95-D3(BJ)."]}, "run_times": ["search over shapes, conformers and spins, with the learned potential OrbMol-v2, 2 runs (25 to 26 atoms): 99 to 193 s each on 16 vCPUs (Intel Xeon).", "ωB97X-D3(BJ) relaxations and vibrations, and single points in four functionals, in PySCF (25 atoms): 6,714 s on 8 vCPUs (AMD EPYC).", "search over shapes, conformers and spins, with the learned potential OrbMol-v2, 2 runs (5 to 6 atoms): 9 to 12 s each on 4 vCPUs (AMD EPYC, Intel Xeon).", "ωB97X-D3(BJ) relaxations and vibrations, and single points in four functionals, in PySCF, 2 runs (5 to 6 atoms): 15 to 31 s each on 4 vCPUs (AMD EPYC).", "ωB97X-D3(BJ) relaxations and vibrations, and single points in four functionals, in PySCF (26 atoms): 18,904 s on 16 vCPUs (Intel Xeon).", "search for a reaction's path, with the learned potential OrbMol-v2, 2 runs (31 atoms): 1,950 to 2,184 s each on 16 vCPUs (AMD EPYC).", "ωB97X-D3(BJ) saddle search and vibrations, and single points in four functionals, in PySCF (31 atoms): 7,211 s on 16 vCPUs (AMD EPYC).", "ωB97X-D3(BJ) relaxation of a complex, its vibrations, and single points in four functionals, in PySCF (31 atoms): 5,865 s on 16 vCPUs (AMD EPYC)."]}